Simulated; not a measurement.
{"material": "R3m MoS₂(0001) on P4₂/mnm GeO₂(110)", "family": "junctions of semiconductors and insulators", "design": {"substrate": "GeO2", "film": "MoS2 R3m", "fit": 1}, "method": "One abrupt interface between two stoichiometric slabs in vacuum, at 0 K, with the film strained to the substrate. Indices are on the axes of each space group's standard setting. Each crystal was relaxed beforehand in r²SCAN+rVV10 in VASP. The learned potential PET-MAD ranked its faces and endings, and with D3 chose the arrangement, and but for magnetic metals and some other magnets set the film's thinning and inner displacements and each slab's far face, which DFT holds as they are. r²SCAN+rVV10 in our DFT code (PAW, 480 eV, dipole correction) relaxed up to 6 Å on each side of the interface, and the same atoms of each slab alone, for up to three pairs of endings. The values are those of the pair with the highest work of separation less the cost of its two cuts, which is the potential's less what the bare slabs gain in DFT. Band edges are those of the unstrained bulk crystals in HSE06, plus any spin–orbit shift from r²SCAN in VASP, lined up by the atoms' potentials in each slab's middle, and followed to the interface along any field there.", "check_against_measurements": {"summary": "The valence offsets were compared with published measurements on 103 pairs, whatever face was measured, and the conduction offsets on 40, many of them derived from measured gaps. They were 0.91 and 0.93 eV off (root mean square). Half of the valence offsets were within 0.38 eV, but 19 missed by over 1 eV, and the worst by 3.9 eV. Sorted afterwards, those with a face that is said to be made neutral by a partly filled plane, or with a warning of a field, did no better than predicting no change, and those with a gap of over 6 eV were about 1.2 eV off. The work and the dipole are unchecked. About a fifth of the library was added after this comparison: most of its magnets, ordered alloys and semimetals, every crystal of over 24 atoms, and those with Pr, Nd or a noble gas.", "properties": {"valence offset": {"bar": "missed, with a mean error in a change of 0.92 eV, against a bar of 0.35 and 1.76 for predicting no change", "least_change_taken_as_resolved": "0.95 eV"}, "conduction offset": {"bar": "missed, with a mean error in a change of 0.70 eV, against a bar of 0.35 and 1.42 for predicting no change", "least_change_taken_as_resolved": "0.95 eV"}}}, "known_limit": "Our DFT code often warns that a k-mesh, which is shifted off Γ, lacks the crystal's symmetry. For 107 bulk crystals with that warning, the HSE06 gaps were within 0.1 eV of VASP's. Its effect on the slabs is untested.", "warnings": ["Nothing tests how far the two crystals would react in time, or whether this interface could be grown. Other faces, endings or oxygen contents can give very different values."], "caution": "Some of these results are doubtful; see the notes after them.", "substrate": {"formula": "GeO2", "space_group": "P4_2/mnm", "lattice_lengths_A": [4.4, 4.4, 2.875], "face": "(110)", "cells_in_the_ending": 1, "outer_planes_before_relaxing": "O, Ge₂O₂ at 1.2 Å, O at 2.4 Å", "on_the_relaxed_bare_face": "each element's outermost atom lies at a depth of 0.0 Å for O and 1.1 Å for Ge", "hse06_gap_eV": 3.75, "r2scan_rvv10_gap_without_spin_orbit_coupling_eV": 2.51, "spin_orbit_coupling_included": true, "bare_ionisation_energy_eV": 9.31, "bare_electron_affinity_eV": 5.56}, "film": {"formula": "MoS2", "space_group": "R3m", "lattice_lengths_A": [3.178, 3.178, 18.608], "face": "(0001)", "cells_in_the_ending": 1, "outer_planes_before_relaxing": "S, Mo at 1.6 Å", "on_the_relaxed_bare_face": "each element's outermost atom lies at a depth of 0.0 Å for S and 1.5 Å for Mo", "note": "The lattice lengths are the unstrained crystal's, and the bare levels the strained film's.", "hse06_gap_eV": 1.41, "r2scan_rvv10_gap_without_spin_orbit_coupling_eV": 1.02, "spin_orbit_coupling_included": true, "bare_ionisation_energy_eV": 5.78, "bare_electron_affinity_eV": 4.37}, "fit": "4 cells of MoS₂(0001) on 2 of GeO₂(110), with [10-10] along [001], in 35.8 Å² and 120 atoms; the film is strained by +4.5% and −2.1% in the plane and −0.1% along its normal", "values": {"valence_offset_eV": 3.42, "conduction_offset_eV": 1.08, "work_of_separation_J_per_m2": 0.36, "shortest_distance_across_A": 3.03, "interface_dipole_eV": -0.12, "alignment": "staggered (type II), with the lower conduction edge in GeO₂ and the higher valence edge in MoS₂"}, "standard_errors": {"valence_offset_eV": 0.2, "conduction_offset_eV": 0.2, "interface_dipole_eV": 0.2}, "definitions": {"valence_offset_eV": "The film's valence edge less the substrate's.", "conduction_offset_eV": "The film's conduction edge less the substrate's.", "work_of_separation_J_per_m2": "The energy to part the interface into two relaxed slabs, with the film still strained.", "shortest_distance_across_A": "The shortest distance between an atom of the substrate and one of the film.", "interface_dipole_eV": "How far joining raises the film's levels against the substrate's, from where a common vacuum level puts them.", "standard_errors": "Rough allowances for tied endings, a field in a slab, charge in r²SCAN's bands or a semimetal's gap on the k-mesh. They aren't statistical, and leave out the method's own error."}, "search": ["the learned potential PET-MAD, with D3's dispersion, relaxed 32 placings, and has a work of separation of 0.43 J/m² for this one", "GeO₂ ends, before relaxing and in one cell of its face, in O, Ge₂O₂ at 1.2 Å, O at 2.4 Å", "MoS₂ ends, before relaxing and in one cell of its face, in S, Mo at 1.6 Å"], "other_endings": [], "bonding": "shortest distance across 3.03 Å (S–O, the film's atom first); contacts within 1.17 times their covalent radii and 0.7 Å of both atoms' shortest: none", "structure": {"cell_A": [[5.751, 0.0, 0.0], [0.0, 6.222, 0.0], [0.0, 0.0, 56.0]], "symbols": "O Ge Ge O O O O Ge Ge O O O O Ge Ge O O O O Ge Ge O O O O Ge Ge O O O O Ge Ge O O O O Ge Ge O O O O Ge Ge O O O O Ge Ge O O O O Ge Ge O O O O Ge Ge O O O O Ge Ge O O O S Mo S S Mo S S Mo S S Mo S S Mo S S Mo S S Mo S S Mo S S Mo S S Mo S S Mo S S Mo S S Mo S S Mo S S Mo S S Mo S", "substrate_atoms": 72, "positions_from_the_learned_potential_A": [[5.75, 0.0, 6.94], [5.75, 3.11, 8.32], [1.44, 6.22, 8.01], [1.44, 1.96, 8.04], [1.44, 4.26, 8.03], [0.0, 6.22, 9.38], [5.75, 3.11, 10.12], [5.75, 6.22, 11.25], [1.44, 3.11, 11.36], [1.44, 5.0, 11.31], [1.44, 1.22, 11.31], [0.0, 3.11, 12.52], [0.0, 0.0, 13.21], [0.0, 3.11, 14.42], [1.44, 0.0, 14.42], [1.44, 1.9, 14.42], [1.44, 4.32, 14.42], [0.0, 0.0, 15.63], [0.0, 3.11, 16.32], [0.0, 0.0, 17.53], [1.44, 3.11, 17.53], [1.44, 5.01, 17.53], [1.44, 1.21, 17.53], [0.0, 3.11, 18.74], [0.0, 0.0, 19.43], [5.75, 3.11, 20.68], [1.44, 6.22, 20.58], [1.44, 1.89, 20.65], [1.44, 4.33, 20.65], [0.0, 6.22, 21.83], [0.0, 3.12, 22.57], [0.0, 0.0, 23.62], [1.44, 3.11, 23.91], [1.44, 5.07, 23.91], [1.44, 1.15, 23.93], [0.0, 3.11, 25.0], [2.87, 0.0, 6.94], [2.87, 3.11, 8.32], [4.31, 6.22, 8.01], [4.31, 1.96, 8.04], [4.31, 4.26, 8.03], [2.88, 6.22, 9.38], [2.87, 3.11, 10.12], [2.87, 6.22, 11.25], [4.31, 3.11, 11.36], [4.31, 5.0, 11.31], [4.31, 1.22, 11.31], [2.88, 3.11, 12.52], [2.88, 0.0, 13.21], [2.88, 3.11, 14.42], [4.31, 0.0, 14.42], [4.31, 1.9, 14.42], [4.31, 4.32, 14.42], [2.88, 0.0, 15.63], [2.88, 3.11, 16.32], [2.88, 0.0, 17.53], [4.31, 3.11, 17.53], [4.31, 5.01, 17.53], [4.31, 1.21, 17.53], [2.88, 3.11, 18.74], [2.88, 0.0, 19.43], [2.88, 3.11, 20.67], [4.31, 6.22, 20.58], [4.31, 1.89, 20.65], [4.31, 4.33, 20.65], [2.88, 6.22, 21.83], [2.88, 3.12, 22.57], [2.88, 0.0, 23.62], [4.32, 3.11, 23.91], [4.32, 5.07, 23.93], [4.31, 1.16, 23.91], [2.88, 3.11, 25.0], [1.6, 5.43, 49.06], [3.5, 5.43, 47.51], [1.6, 5.43, 45.97], [0.59, 3.87, 42.94], [2.49, 3.87, 41.39], [0.59, 3.87, 39.85], [2.5, 3.87, 36.74], [1.53, 5.42, 35.2], [2.51, 3.87, 33.65], [1.49, 5.42, 30.63], [3.39, 5.42, 29.09], [1.49, 5.42, 27.53], [1.6, 2.32, 49.06], [3.5, 2.32, 47.51], [1.6, 2.32, 45.97], [0.59, 0.76, 42.94], [2.49, 0.76, 41.39], [0.59, 0.76, 39.85], [2.5, 0.76, 36.74], [1.53, 2.31, 35.2], [2.51, 0.76, 33.65], [1.49, 2.31, 30.63], [3.39, 2.31, 29.08], [1.49, 2.3, 27.55], [4.47, 0.76, 49.06], [0.62, 0.76, 47.51], [4.47, 0.76, 45.97], [3.46, 5.42, 42.94], [5.37, 5.42, 41.39], [3.46, 5.43, 39.85], [5.38, 5.42, 36.74], [4.41, 0.76, 35.2], [5.38, 5.43, 33.65], [4.37, 0.76, 30.63], [0.52, 0.75, 29.09], [4.37, 0.76, 27.53], [4.47, 3.87, 49.06], [0.62, 3.87, 47.51], [4.47, 3.87, 45.97], [3.46, 2.31, 42.94], [5.37, 2.31, 41.39], [3.46, 2.31, 39.85], [5.38, 2.31, 36.74], [4.41, 3.87, 35.2], [5.38, 2.31, 33.65], [4.37, 3.87, 30.63], [0.52, 3.86, 29.08], [4.37, 3.87, 27.55]], "relaxed_positions_A": [[5.75, 0.0, 6.94], [5.75, 3.11, 8.32], [1.44, 6.22, 8.01], [1.44, 1.96, 8.04], [1.44, 4.26, 8.03], [0.0, 6.22, 9.38], [5.75, 3.11, 10.12], [5.75, 6.22, 11.25], [1.44, 3.11, 11.36], [1.44, 5.0, 11.31], [1.44, 1.22, 11.31], [0.0, 3.11, 12.52], [0.0, 0.0, 13.21], [0.0, 3.11, 14.42], [1.44, 0.0, 14.42], [1.44, 1.9, 14.42], [1.44, 4.32, 14.42], [0.0, 0.0, 15.63], [0.0, 3.11, 16.32], [0.0, 0.0, 17.53], [1.44, 3.11, 17.53], [1.44, 5.01, 17.53], [1.44, 1.21, 17.53], [0.0, 3.11, 18.74], [0.0, 0.0, 19.43], [5.75, 3.11, 20.7], [1.44, 6.22, 20.59], [1.44, 1.89, 20.64], [1.44, 4.33, 20.64], [0.0, 6.22, 21.83], [0.0, 3.11, 22.56], [0.0, 0.0, 23.63], [1.44, 3.11, 23.92], [1.44, 5.06, 23.89], [1.44, 1.15, 23.9], [0.0, 3.11, 25.0], [2.87, 0.0, 6.94], [2.87, 3.11, 8.32], [4.31, 6.22, 8.01], [4.31, 1.96, 8.04], [4.31, 4.26, 8.03], [2.88, 6.22, 9.38], [2.87, 3.11, 10.12], [2.87, 6.22, 11.25], [4.31, 3.11, 11.36], [4.31, 5.0, 11.31], [4.31, 1.22, 11.31], [2.88, 3.11, 12.52], [2.88, 0.0, 13.21], [2.88, 3.11, 14.42], [4.31, 0.0, 14.42], [4.31, 1.9, 14.42], [4.31, 4.32, 14.42], [2.88, 0.0, 15.63], [2.88, 3.11, 16.32], [2.88, 0.0, 17.53], [4.31, 3.11, 17.53], [4.31, 5.01, 17.53], [4.31, 1.21, 17.53], [2.88, 3.11, 18.74], [2.88, 0.0, 19.43], [2.88, 3.11, 20.7], [4.31, 6.22, 20.59], [4.31, 1.89, 20.64], [4.31, 4.33, 20.64], [2.88, 6.23, 21.83], [2.88, 3.11, 22.56], [2.88, -0.0, 23.63], [4.32, 3.11, 23.92], [4.32, 5.07, 23.9], [4.31, 1.16, 23.88], [2.88, 3.11, 25.0], [1.61, 5.42, 49.11], [3.52, 5.42, 47.56], [1.61, 5.42, 46.02], [0.6, 3.86, 42.99], [2.51, 3.86, 41.44], [0.61, 3.86, 39.89], [2.52, 3.86, 36.79], [1.55, 5.42, 35.25], [2.52, 3.86, 33.7], [1.47, 5.42, 30.63], [3.37, 5.42, 29.09], [1.47, 5.42, 27.54], [1.61, 2.31, 49.11], [3.52, 2.31, 47.56], [1.61, 2.31, 46.02], [0.6, 0.75, 42.99], [2.51, 0.75, 41.44], [0.61, 0.75, 39.89], [2.52, 0.75, 36.79], [1.55, 2.31, 35.25], [2.52, 0.75, 33.7], [1.47, 2.31, 30.63], [3.37, 2.31, 29.09], [1.47, 2.3, 27.56], [4.49, 0.75, 49.11], [0.64, 0.75, 47.56], [4.49, 0.76, 46.02], [3.48, 5.42, 42.99], [5.38, 5.42, 41.44], [3.48, 5.42, 39.89], [5.4, 5.42, 36.79], [4.42, 0.75, 35.25], [5.4, 5.42, 33.7], [4.34, 0.75, 30.63], [0.49, 0.75, 29.09], [4.34, 0.75, 27.54], [4.49, 3.87, 49.11], [0.64, 3.86, 47.56], [4.49, 3.87, 46.02], [3.48, 2.31, 42.99], [5.38, 2.31, 41.44], [3.48, 2.31, 39.89], [5.4, 2.31, 36.79], [4.42, 3.86, 35.25], [5.4, 2.31, 33.7], [4.34, 3.87, 30.63], [0.49, 3.86, 29.09], [4.35, 3.87, 27.56]], "largest_force_eV_per_A": 0.076}, "notes_on_the_results": {"warnings": ["In r²SCAN's narrower gaps the two crystals' bands overlap, so charge that passes between them may make the offsets too small."]}, "run_times": ["structure search with the learned potential PET-MAD and D3 (120 atoms): 279 s on 16 vCPUs (Intel Xeon).", "r²SCAN+rVV10 potentials and edges of a bulk crystal in our DFT code, 2 runs (3 to 6 atoms): 4 to 9 s each on 16 vCPUs (AMD EPYC).", "HSE06 band edges of a bulk crystal in our DFT code, 2 runs (3 to 6 atoms): 5 to 17 s each on 16 vCPUs (AMD EPYC).", "r²SCAN+rVV10 relaxation of a slab in our DFT code, 3 runs (48 to 120 atoms): 62 to 718 s each on 16 vCPUs (AMD EPYC).", "r²SCAN+rVV10 single point of a slab in our DFT code, 3 runs (48 to 120 atoms): 26 to 127 s each on 16 vCPUs (AMD EPYC, Intel Xeon)."]}